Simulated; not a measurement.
{"series": "Reactions with HCl in the gas: protolysis, by its H–Cl, at a precursor's acac", "what_changes": "the precursor, which may be a fragment of one or the product of its earlier exchanges, and may never have been made", "about": "These values are gathered from the members' own records, and the series may have further members that aren't given here. A pair of members is compared in the methods that have both. The methods disagree on it if two put it in opposite orders, each by more than any stated margin, and it's otherwise too close to tell if one is within that margin. Signs are counted likewise. A percentage is null where the mean size is within the margin. Agreement between methods doesn't show that they're right.", "quantities": [{"quantity": "the reaction's enthalpy at 298 K, in kJ/mol", "methods_and_checks": ["Single points in def2-TZVPD in PySCF, on ωB97X-D3(BJ) structures (or in a few cases ωB97X-V's) that the learned potential OrbMol-v2 proposed, with harmonic thermal terms. Each is one reaction of free molecules in the gas, which was listed by rule, and the pair may react faster in another way. Against measurements on small molecules, ωB97M-V missed three of our five marks. Its reaction enthalpies are off by 7 kJ/mol on average (8%) in 27 cases with no transition metal, which passed, and by 20 (24%) in 14 with one, which missed. Its 16 rates of abstraction are off threefold on average, which passed. Its 12 other rates are off twentyfold, and their changes between like cases by 106%, which missed. The worst are its only two of transition metals: Ti(NMe2)4 with NH3 is ten million times too slow, for no known reason, and Fe(CO)4 with H2, which changes spin, 20,000 times too fast. Its 20 activation energies are off by 7 kJ/mol (42%), which missed. In that order CCSD(T), which lacks that Ti case, is off by 6%, 16%, elevenfold, eightfold and 21%. Four more cases have no calculated rate. Nearly all the rates are of silanes and germanes, and none is of Mo, W, Ru, Rh or Ir, nor of an exchange between centres, a silylation, an addition to an oxo or a transfer of O."], "members": [{"member": "Co(acac)2 + HCl → Co(acac)Cl + Hacac (acac is acetylacetonate, C5H7O2) (Co(acac)2 as a quartet) (Co(acac)Cl as a quartet)", "ωB97M-V": 34.3, "PW6B95-D3(BJ)": 34.6, "PBE0-D3(BJ)": 29.6, "r²SCAN-D4": 32.2}, {"member": "Co(acac)3 + HCl → Co(acac)2Cl + Hacac (acac is acetylacetonate, C5H7O2)", "note": "Its own record has doubts.", "ωB97M-V": 75.4, "PW6B95-D3(BJ)": 63.6, "PBE0-D3(BJ)": 56.4, "r²SCAN-D4": 74.3}, {"member": "Cu(P(CH3)3)(acac) + HCl → Cu(P(CH3)3)Cl + Hacac (acac is acetylacetonate, C5H7O2)", "note": "Its own record has doubts.", "ωB97M-V": -47.9, "PW6B95-D3(BJ)": -49.4, "PBE0-D3(BJ)": -54.1, "r²SCAN-D4": -41.2}, {"member": "Cu(acac)2 + HCl → Cu(acac)Cl + Hacac (acac is acetylacetonate, C5H7O2)", "ωB97M-V": 17.8, "PW6B95-D3(BJ)": 14.5, "PBE0-D3(BJ)": 8.6, "r²SCAN-D4": 14.2}, {"member": "Ir(acac)(CO)2 + HCl → IrCl(CO)2 + Hacac (acac is acetylacetonate, C5H7O2)", "ωB97M-V": 86.8, "PW6B95-D3(BJ)": 81.1, "PBE0-D3(BJ)": 75.9, "r²SCAN-D4": 81.4}, {"member": "Ir(acac)(cod) + HCl → Ir(cod)Cl + Hacac (acac is acetylacetonate, C5H7O2) (cod is 1,5-cyclooctadiene, C8H12)", "ωB97M-V": 69.7, "PW6B95-D3(BJ)": 59.7, "PBE0-D3(BJ)": 55.9, "r²SCAN-D4": 65.3}, {"member": "Ir(acac)3 + HCl → Ir(acac)2Cl + Hacac (acac is acetylacetonate, C5H7O2)", "ωB97M-V": 102.1, "PW6B95-D3(BJ)": 95.2, "PBE0-D3(BJ)": 94.9, "r²SCAN-D4": 109.9}, {"member": "Mo(acac)3 + HCl → Mo(acac)2Cl + Hacac (acac is acetylacetonate, C5H7O2) (Mo(acac)3 as a quartet) (Mo(acac)2Cl as a quartet)", "note": "Its own record has doubts.", "ωB97M-V": 81.4, "PW6B95-D3(BJ)": 71.8, "PBE0-D3(BJ)": 68.1, "r²SCAN-D4": 85.0}, {"member": "MoO2(acac)2 + HCl → MoO2(acac)Cl + Hacac (acac is acetylacetonate, C5H7O2)", "ωB97M-V": 16.1, "PW6B95-D3(BJ)": 10.3, "PBE0-D3(BJ)": 1.7, "r²SCAN-D4": 11.5}, {"member": "Ni(acac)2 + HCl → Ni(acac)Cl + Hacac (acac is acetylacetonate, C5H7O2) (Ni(acac)2 as a triplet) (Ni(acac)Cl as a triplet)", "note": "Its own record has doubts.", "ωB97M-V": 27.4, "PW6B95-D3(BJ)": 25.4, "PBE0-D3(BJ)": 20.8, "r²SCAN-D4": 27.4}, {"member": "Pt(acac)2 + HCl → Pt(acac)Cl + Hacac (acac is acetylacetonate, C5H7O2)", "ωB97M-V": 105.5, "PW6B95-D3(BJ)": 108.4, "PBE0-D3(BJ)": 107.5, "r²SCAN-D4": 129.0}, {"member": "Rh(C2H4)2(acac) + HCl → Rh(C2H4)2Cl + Hacac (acac is acetylacetonate, C5H7O2)", "ωB97M-V": 57.6, "PW6B95-D3(BJ)": 49.5, "PBE0-D3(BJ)": 44.0, "r²SCAN-D4": 56.9}, {"member": "Rh(acac)(cod) + HCl → Rh(cod)Cl + Hacac (acac is acetylacetonate, C5H7O2) (cod is 1,5-cyclooctadiene, C8H12)", "ωB97M-V": 51.9, "PW6B95-D3(BJ)": 43.3, "PBE0-D3(BJ)": 38.5, "r²SCAN-D4": 51.3}, {"member": "Rh(acac)3 + HCl → Rh(acac)2Cl + Hacac (acac is acetylacetonate, C5H7O2)", "ωB97M-V": 79.8, "PW6B95-D3(BJ)": 70.4, "PBE0-D3(BJ)": 70.3, "r²SCAN-D4": 88.2}, {"member": "Ru(acac)2(CO)2 + HCl → Ru(acac)Cl(CO)2 + Hacac (acac is acetylacetonate, C5H7O2)", "ωB97M-V": 68.5, "PW6B95-D3(BJ)": 57.3, "PBE0-D3(BJ)": 50.1, "r²SCAN-D4": 67.6}, {"member": "Ru(acac)3 + HCl → Ru(acac)2Cl + Hacac (acac is acetylacetonate, C5H7O2)", "ωB97M-V": 82.4, "PW6B95-D3(BJ)": 69.0, "PBE0-D3(BJ)": 65.8, "r²SCAN-D4": 87.5}, {"member": "Sc(acac)3 + HCl → Sc(acac)2Cl + Hacac (acac is acetylacetonate, C5H7O2)", "ωB97M-V": 31.1, "PW6B95-D3(BJ)": 25.4, "PBE0-D3(BJ)": 18.8, "r²SCAN-D4": 23.3}], "agreement": {"margin": 4.0, "all methods": {"on_each_member's_sign": {"agree": 16, "disagree": 0, "too_close_to_tell": 1}, "on_each_pair's_order": {"agree": 124, "disagree": 2, "too_close_to_tell": 10}}, "PW6B95-D3(BJ) against ωB97M-V": {"on_each_member's_sign": {"agree": 17, "disagree": 0}, "on_each_pair's_order": {"agree": 127, "disagree": 0, "too_close_to_tell": 9}, "mean_difference": -6.46, "mean_absolute_difference_as_percent_of_the_mean_size": 11.2, "mean_absolute_difference_in_changes_between_members_as_percent_of_their_mean_size": 12.3}, "PBE0-D3(BJ) against ωB97M-V": {"on_each_member's_sign": {"agree": 16, "disagree": 0, "too_close_to_tell": 1}, "on_each_pair's_order": {"agree": 127, "disagree": 0, "too_close_to_tell": 9}, "mean_difference": -11.0, "mean_absolute_difference_as_percent_of_the_mean_size": 18.5, "mean_absolute_difference_in_changes_between_members_as_percent_of_their_mean_size": 14.2}, "r²SCAN-D4 against ωB97M-V": {"on_each_member's_sign": {"agree": 17, "disagree": 0}, "on_each_pair's_order": {"agree": 125, "disagree": 2, "too_close_to_tell": 9}, "mean_difference": 1.41, "mean_absolute_difference_as_percent_of_the_mean_size": 8.3, "mean_absolute_difference_in_changes_between_members_as_percent_of_their_mean_size": 18.2}}}, {"quantity": "the enthalpy of the fastest path's highest saddle over the free reactants at 298 K, in kJ/mol", "methods_and_checks": ["Single points in def2-TZVPD in PySCF, on ωB97X-D3(BJ) structures (or in a few cases ωB97X-V's) that the learned potential OrbMol-v2 proposed, with harmonic thermal terms. Each is one reaction of free molecules in the gas, which was listed by rule, and the pair may react faster in another way. Against measurements on small molecules, ωB97M-V missed three of our five marks. Its reaction enthalpies are off by 7 kJ/mol on average (8%) in 27 cases with no transition metal, which passed, and by 20 (24%) in 14 with one, which missed. Its 16 rates of abstraction are off threefold on average, which passed. Its 12 other rates are off twentyfold, and their changes between like cases by 106%, which missed. The worst are its only two of transition metals: Ti(NMe2)4 with NH3 is ten million times too slow, for no known reason, and Fe(CO)4 with H2, which changes spin, 20,000 times too fast. Its 20 activation energies are off by 7 kJ/mol (42%), which missed. In that order CCSD(T), which lacks that Ti case, is off by 6%, 16%, elevenfold, eightfold and 21%. Four more cases have no calculated rate. Nearly all the rates are of silanes and germanes, and none is of Mo, W, Ru, Rh or Ir, nor of an exchange between centres, a silylation, an addition to an oxo or a transfer of O."], "members": [{"member": "Co(acac)2 + HCl → Co(acac)Cl + Hacac (acac is acetylacetonate, C5H7O2) (Co(acac)2 as a quartet) (Co(acac)Cl as a quartet)", "ωB97M-V": 4.6, "PW6B95-D3(BJ)": 5.7, "PBE0-D3(BJ)": -0.4, "r²SCAN-D4": -2.3}, {"member": "Co(acac)3 + HCl → Co(acac)2Cl + Hacac (acac is acetylacetonate, C5H7O2)", "note": "Its own record has doubts.", "ωB97M-V": 104.6, "PW6B95-D3(BJ)": 98.9, "PBE0-D3(BJ)": 97.4, "r²SCAN-D4": 98.3}, {"member": "Cu(P(CH3)3)(acac) + HCl → Cu(P(CH3)3)Cl + Hacac (acac is acetylacetonate, C5H7O2)", "note": "Its own record has doubts.", "ωB97M-V": -36.5, "PW6B95-D3(BJ)": -35.2, "PBE0-D3(BJ)": -39.3, "r²SCAN-D4": -30.0}, {"member": "Cu(acac)2 + HCl → Cu(acac)Cl + Hacac (acac is acetylacetonate, C5H7O2)", "ωB97M-V": 21.4, "PW6B95-D3(BJ)": 27.1, "PBE0-D3(BJ)": 22.7, "r²SCAN-D4": 25.2}, {"member": "Ir(acac)(CO)2 + HCl → IrCl(CO)2 + Hacac (acac is acetylacetonate, C5H7O2)", "ωB97M-V": 66.8, "PW6B95-D3(BJ)": 72.1, "PBE0-D3(BJ)": 62.7, "r²SCAN-D4": 59.2}, {"member": "Ir(acac)(cod) + HCl → Ir(cod)Cl + Hacac (acac is acetylacetonate, C5H7O2) (cod is 1,5-cyclooctadiene, C8H12)", "ωB97M-V": 32.5, "PW6B95-D3(BJ)": 35.5, "PBE0-D3(BJ)": 26.9, "r²SCAN-D4": 24.2}, {"member": "Ir(acac)3 + HCl → Ir(acac)2Cl + Hacac (acac is acetylacetonate, C5H7O2)", "ωB97M-V": 108.5, "PW6B95-D3(BJ)": 110.4, "PBE0-D3(BJ)": 109.9, "r²SCAN-D4": 104.4}, {"member": "MoO2(acac)2 + HCl → MoO2(acac)Cl + Hacac (acac is acetylacetonate, C5H7O2)", "ωB97M-V": 36.5, "PW6B95-D3(BJ)": 31.9, "PBE0-D3(BJ)": 28.2, "r²SCAN-D4": 34.6}, {"member": "Ni(acac)2 + HCl → Ni(acac)Cl + Hacac (acac is acetylacetonate, C5H7O2) (Ni(acac)2 as a triplet) (Ni(acac)Cl as a triplet)", "note": "Its own record has doubts.", "ωB97M-V": -17.4, "PW6B95-D3(BJ)": -12.0, "PBE0-D3(BJ)": -20.5, "r²SCAN-D4": -29.8}, {"member": "Pt(acac)2 + HCl → Pt(acac)Cl + Hacac (acac is acetylacetonate, C5H7O2)", "ωB97M-V": 104.5, "PW6B95-D3(BJ)": 108.0, "PBE0-D3(BJ)": 101.1, "r²SCAN-D4": 96.9}, {"member": "Rh(C2H4)2(acac) + HCl → Rh(C2H4)2Cl + Hacac (acac is acetylacetonate, C5H7O2)", "ωB97M-V": 22.5, "PW6B95-D3(BJ)": 24.2, "PBE0-D3(BJ)": 15.9, "r²SCAN-D4": 12.6}, {"member": "Rh(acac)(cod) + HCl → Rh(cod)Cl + Hacac (acac is acetylacetonate, C5H7O2) (cod is 1,5-cyclooctadiene, C8H12)", "ωB97M-V": 18.5, "PW6B95-D3(BJ)": 21.6, "PBE0-D3(BJ)": 13.6, "r²SCAN-D4": 11.2}, {"member": "Rh(acac)3 + HCl → Rh(acac)2Cl + Hacac (acac is acetylacetonate, C5H7O2)", "ωB97M-V": 92.1, "PW6B95-D3(BJ)": 91.1, "PBE0-D3(BJ)": 91.3, "r²SCAN-D4": 87.0}, {"member": "Ru(acac)2(CO)2 + HCl → Ru(acac)Cl(CO)2 + Hacac (acac is acetylacetonate, C5H7O2)", "ωB97M-V": 67.2, "PW6B95-D3(BJ)": 67.0, "PBE0-D3(BJ)": 65.1, "r²SCAN-D4": 70.7}, {"member": "Ru(acac)3 + HCl → Ru(acac)2Cl + Hacac (acac is acetylacetonate, C5H7O2)", "ωB97M-V": 73.3, "PW6B95-D3(BJ)": 74.0, "PBE0-D3(BJ)": 74.2, "r²SCAN-D4": 68.5}, {"member": "Sc(acac)3 + HCl → Sc(acac)2Cl + Hacac (acac is acetylacetonate, C5H7O2)", "ωB97M-V": 2.2, "PW6B95-D3(BJ)": 1.0, "PBE0-D3(BJ)": -2.0, "r²SCAN-D4": -9.0}], "agreement": {"margin": 4.0, "all methods": {"on_each_member's_sign": {"agree": 14, "disagree": 0, "too_close_to_tell": 2}, "on_each_pair's_order": {"agree": 107, "disagree": 1, "too_close_to_tell": 12}}, "PW6B95-D3(BJ) against ωB97M-V": {"on_each_member's_sign": {"agree": 15, "disagree": 0, "too_close_to_tell": 1}, "on_each_pair's_order": {"agree": 110, "disagree": 0, "too_close_to_tell": 10}, "mean_difference": 1.25, "mean_absolute_difference_as_percent_of_the_mean_size": 5.6, "mean_absolute_difference_in_changes_between_members_as_percent_of_their_mean_size": 7.0}, "PBE0-D3(BJ) against ωB97M-V": {"on_each_member's_sign": {"agree": 14, "disagree": 0, "too_close_to_tell": 2}, "on_each_pair's_order": {"agree": 111, "disagree": 0, "too_close_to_tell": 9}, "mean_difference": -3.41, "mean_absolute_difference_as_percent_of_the_mean_size": 7.6, "mean_absolute_difference_in_changes_between_members_as_percent_of_their_mean_size": 6.5}, "r²SCAN-D4 against ωB97M-V": {"on_each_member's_sign": {"agree": 14, "disagree": 0, "too_close_to_tell": 2}, "on_each_pair's_order": {"agree": 108, "disagree": 0, "too_close_to_tell": 12}, "mean_difference": -4.97, "mean_absolute_difference_as_percent_of_the_mean_size": 13.2, "mean_absolute_difference_in_changes_between_members_as_percent_of_their_mean_size": 11.4}}}]}